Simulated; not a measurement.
{"formula": "W2Mo13", "space_group": "P-1", "property": "Bader charges", "method": {"name": "r²SCAN, with Bader's analysis of the density", "program": "our DFT code", "known_error": "In our tests on over 100 crystals, our DFT code's and VASP's mean charges of an element differed by 0.01 e in the median, and by about 0.3 e at most, in perchlorates, where our DFT code's match a calculation with all the electrons."}, "notes": ["A Bader charge is not an oxidation state: in a salt it's usually smaller, and in an alloy it also counts how the atoms share the space.", "Our own script averages the atoms' charges, and gives any maximum of the density on a bond between two like atoms of a non-metal or metalloid to those atoms.", "Electrons between the atoms, as in an electride, count as an atom's unless the density has a maximum there.", "The values leave out spin–orbit coupling."], "values": {"mean_charges_e": {"W": -0.16, "Mo": 0.03}, "mean_basin_volumes_Å3": {"W": 16.9, "Mo": 15.5}}, "structure": {"cell": {"a": 5.227, "b": 7.056, "c": 7.048, "alpha": 66.42, "beta": 82.25, "gamma": 82.32}, "sites": [["W", "2i", 0.1332, 0.4666, 0.8004], ["Mo", "1a", 0, 0, 0], ["Mo", "2i", 0.067, 0.7336, 0.3999], ["Mo", "2i", 0.1992, 0.1996, 0.2005], ["Mo", "2i", 0.2672, 0.9329, 0.6], ["Mo", "2i", 0.3339, 0.6667, 1.0003], ["Mo", "2i", 0.3993, 0.4, 0.4003], ["Mo", "2i", 0.4658, 0.1331, 0.8002]], "relaxed_in": "r²SCAN", "starting_structure": "a guess, made by putting other elements into another crystal's structure, and relaxing or resizing it with learned potentials"}, "ground_state": {"method": "r²SCAN", "program": "our DFT code", "energy_above_hull_meV_per_atom": 4, "magnetic_order": "none"}, "run_times": {"this_property": ["Our DFT code, r²SCAN single point with Bader charges (15 atoms, 420 k-points): 44 s on 16 vCPUs (AMD EPYC)."]}}